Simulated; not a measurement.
{"series": "Local modes of N_O–Sr_Hf(0) across hosts", "what_changes": "the host", "about": "These values are gathered from the members' own records, and the series may have further members that aren't given here. A pair of members is compared in the methods that have both. The methods disagree on it if two put it in opposite orders, each by more than any stated margin, and it's otherwise too close to tell if one is within that margin. Signs are counted likewise. A percentage is null where the mean size is within the margin. Agreement between methods doesn't show that they're right.", "quantities": [{"quantity": "the harmonic wavenumber of the highest local vibrational mode of the defect's light atoms and their neighbours, in cm⁻¹", "methods_and_checks": ["Plane-wave PAW DFT in VASP, by finite displacements, in cells of 64 to 224 sites. Each method relaxes the defect itself, on one fixed lattice. A mode counts as local only outside the host's phonon bands, so a defect with none may still vibrate faster than one whose mode lies in a gap between them. Another method's value is for the mode that is highest in r²SCAN, though it may not be that method's own highest. It's r²SCAN's value times their ratio, which may be from a smaller cell or fewer k-points. A small v is a vacancy. For modes of heavier atoms, r²SCAN passed a check against 45 measured lines in semiconductors, with none in an oxide. It found no mode for one. Its harmonic values of the rest were 2.0% off on average and 9% at worst, and its changes between defects in one host were 8% off, with the right sign in 269 of the 270 that were over 3%. HSE06 was about 2% off, and PBEsol and RPBE 3 to 4% too low."], "members": [{"member": "Hf₀.₅Zr₀.₅O₂ in hafnia's polar orthorhombic form, with Hf and Zr in alternate (001) planes", "note": "In r²SCAN it lies 29% above the host's phonon bands. The light atom with the largest share is N (53%), which is nearest to O at 1.39 Å and Hf at 2.17 Å.", "r²SCAN": 1012.0, "HSE06": 1088.0, "PBEsol": 1019.0, "RPBE": 992.0}, {"member": "polar orthorhombic HfO₂", "note": "In r²SCAN it lies 27% above the host's phonon bands. The light atom with the largest share is N (54%), which is nearest to O at 1.40 Å and Hf at 2.17 Å.", "r²SCAN": 1002.0, "HSE06": 1081.0, "PBEsol": 1006.0, "RPBE": 980.0}], "agreement": {"margin": 10.0, "all methods": {"on_each_member's_sign": {"agree": 2, "disagree": 0}, "on_each_pair's_order": {"agree": 0, "disagree": 0, "too_close_to_tell": 1}}, "HSE06 against r²SCAN": {"on_each_member's_sign": {"agree": 2, "disagree": 0}, "on_each_pair's_order": {"agree": 0, "disagree": 0, "too_close_to_tell": 1}, "mean_difference": 77.5, "mean_absolute_difference_as_percent_of_the_mean_size": 7.7, "mean_absolute_difference_in_changes_between_members_as_percent_of_their_mean_size": null}, "PBEsol against r²SCAN": {"on_each_member's_sign": {"agree": 2, "disagree": 0}, "on_each_pair's_order": {"agree": 0, "disagree": 0, "too_close_to_tell": 1}, "mean_difference": 5.5, "mean_absolute_difference_as_percent_of_the_mean_size": 0.5, "mean_absolute_difference_in_changes_between_members_as_percent_of_their_mean_size": null}, "RPBE against r²SCAN": {"on_each_member's_sign": {"agree": 2, "disagree": 0}, "on_each_pair's_order": {"agree": 0, "disagree": 0, "too_close_to_tell": 1}, "mean_difference": -21.0, "mean_absolute_difference_as_percent_of_the_mean_size": 2.1, "mean_absolute_difference_in_changes_between_members_as_percent_of_their_mean_size": null}}}]}